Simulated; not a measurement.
{"material": "P6₃/mmc CuScO₂(10-10) on P-3m1 SnSe₂(0001)", "family": "junctions of semiconductors and insulators", "design": {"substrate": "SnSe2", "film": "CuScO2", "fit": 1}, "method": "One abrupt interface between two stoichiometric slabs in vacuum, at 0 K, with the film strained to the substrate. Indices are on the axes of each space group's standard setting. Each crystal was relaxed beforehand in r²SCAN+rVV10 in VASP. The learned potential PET-MAD ranked its faces and endings, and with D3 chose the arrangement, and but for magnetic metals and some other magnets set the film's thinning and inner displacements and each slab's far face, which DFT holds as they are. r²SCAN+rVV10 in our DFT code (PAW, 480 eV, dipole correction) relaxed up to 6 Å on each side of the interface, and the same atoms of each slab alone, for up to three pairs of endings. The values are those of the pair with the highest work of separation less the cost of its two cuts, which is the potential's less what the bare slabs gain in DFT. Band edges are those of the unstrained bulk crystals in HSE06, plus any spin–orbit shift from r²SCAN in VASP, lined up by the atoms' potentials in each slab's middle, and followed to the interface along any field there.", "check_against_measurements": {"summary": "The valence offsets were compared with published measurements on 103 pairs, whatever face was measured, and the conduction offsets on 40, many of them derived from measured gaps. They were 0.91 and 0.93 eV off (root mean square). Half of the valence offsets were within 0.38 eV, but 19 missed by over 1 eV, and the worst by 3.9 eV. Sorted afterwards, those with a face that is said to be made neutral by a partly filled plane, or with a warning of a field, did no better than predicting no change, and those with a gap of over 6 eV were about 1.2 eV off. The work and the dipole are unchecked. About a fifth of the library was added after this comparison: most of its magnets, ordered alloys and semimetals, every crystal of over 24 atoms, and those with Pr, Nd or a noble gas.", "properties": {"valence offset": {"bar": "missed, with a mean error in a change of 0.92 eV, against a bar of 0.35 and 1.76 for predicting no change", "least_change_taken_as_resolved": "0.95 eV"}, "conduction offset": {"bar": "missed, with a mean error in a change of 0.70 eV, against a bar of 0.35 and 1.42 for predicting no change", "least_change_taken_as_resolved": "0.95 eV"}}}, "warnings": ["Nothing tests how far the two crystals would react in time, or whether this interface could be grown. Other faces, endings or oxygen contents can give very different values."], "substrate": {"formula": "SnSe2", "space_group": "P-3m1", "lattice_lengths_A": [3.835, 3.835, 6.22], "face": "(0001)", "cells_in_the_ending": 1, "outer_planes_before_relaxing": "Se, Sn at 1.6 Å", "on_the_relaxed_bare_face": "each element's outermost atom lies at a depth of 0.0 Å for Se and 1.6 Å for Sn", "hse06_gap_eV": 1.27, "r2scan_rvv10_gap_without_spin_orbit_coupling_eV": 0.89, "spin_orbit_coupling_included": true, "bare_ionisation_energy_eV": 6.46, "bare_electron_affinity_eV": 5.19}, "film": {"formula": "CuScO2", "space_group": "P6_3/mmc", "lattice_lengths_A": [3.212, 3.212, 11.378], "face": "(10-10)", "cells_in_the_ending": 1, "outer_planes_before_relaxing": "CuO₂, Sc₂ at 0.9 Å, CuO₂ at 1.9 Å, CuO₂ at 2.8 Å", "on_the_relaxed_bare_face": "each element's outermost atom lies at a depth of 0.0 Å for O, 0.1 Å for Cu and 0.8 Å for Sc", "note": "The lattice lengths are the unstrained crystal's, and the bare levels the strained film's.", "hse06_gap_eV": 3.65, "r2scan_rvv10_gap_without_spin_orbit_coupling_eV": 2.55, "spin_orbit_coupling_included": true, "bare_ionisation_energy_eV": 5.58, "bare_electron_affinity_eV": 1.93}, "fit": "2 cells of CuScO₂(10-10) on 6 of SnSe₂(0001), with [1-210] along [1-100], in 76.4 Å² and 184 atoms; the film is strained by +3.4% and +1.1% in the plane and −1.5% along its normal", "values": {"valence_offset_eV": 0.33, "conduction_offset_eV": 2.71, "work_of_separation_J_per_m2": 0.42, "shortest_distance_across_A": 3.05, "interface_dipole_eV": -0.55, "alignment": "staggered (type II), with the lower conduction edge in SnSe₂ and the higher valence edge in CuScO₂"}, "standard_errors": {}, "definitions": {"valence_offset_eV": "The film's valence edge less the substrate's.", "conduction_offset_eV": "The film's conduction edge less the substrate's.", "work_of_separation_J_per_m2": "The energy to part the interface into two relaxed slabs, with the film still strained.", "shortest_distance_across_A": "The shortest distance between an atom of the substrate and one of the film.", "interface_dipole_eV": "How far joining raises the film's levels against the substrate's, from where a common vacuum level puts them."}, "search": ["the learned potential PET-MAD, with D3's dispersion, relaxed 32 placings, and has a work of separation of 0.49 J/m² for this one", "SnSe₂ ends, before relaxing and in one cell of its face, in Se, Sn at 1.6 Å", "CuScO₂ ends, before relaxing and in one cell of its face, in CuO₂, Sc₂ at 0.9 Å, CuO₂ at 1.9 Å, CuO₂ at 2.8 Å"], "other_endings": [], "bonding": "shortest distance across 3.05 Å (Sc–Se, the film's atom first); contacts within 1.17 times their covalent radii and 0.7 Å of both atoms' shortest: Sc–Se 2.6 per nm² at 3.05 Å", "structure": {"cell_A": [[0.0, 6.642, 0.0], [-11.504, 0.0, 0.0], [0.0, 0.0, 56.0]], "symbols": "Se Sn Se Se Sn Se Se Sn Se Se Sn Se Se Sn Se Se Sn Se Se Sn Se Se Sn Se Se Sn Se Se Sn Se Se Sn Se Se Sn Se Se Sn Se Se Sn Se Se Sn Se Se Sn Se Se Sn Se Se Sn Se Se Sn Se Se Sn Se Se Sn Se Se Sn Se Se Sn Se Se Sn Se Cu O O Sc Sc Cu O O Cu O O Sc Sc Cu O O Cu O O Sc Sc Cu O O Cu O O Sc Sc Cu O O Cu O O Sc Sc Cu O O Cu O O Sc Sc Cu O O Cu O O Sc Sc Cu O O Cu O O Sc Sc Cu O O Cu O O Sc Sc Cu O O Cu O O Sc Sc Cu O O Cu O O Sc Sc Cu O O Cu O O Sc Sc Cu O O Cu O O Sc Sc Cu O O Cu O O Sc Sc Cu O O", "substrate_atoms": 72, "positions_from_the_learned_potential_A": [[-5.74, 1.11, 7.07], [-7.66, 0.0, 8.64], [-7.66, 2.22, 10.22], [-5.75, 1.11, 13.25], [-7.67, 0.0, 14.82], [-7.67, 2.21, 16.4], [-5.75, 1.11, 19.47], [-7.67, 0.0, 21.04], [-7.67, 2.21, 22.62], [-5.84, 1.08, 25.65], [-7.68, 6.62, 27.35], [-7.59, 2.17, 28.97], [-7.66, 4.43, 7.07], [-9.58, 3.32, 8.64], [-9.58, 5.54, 10.22], [-7.67, 4.43, 13.25], [-9.59, 3.32, 14.82], [-9.59, 5.53, 16.4], [-7.67, 4.43, 19.47], [-9.59, 3.32, 21.04], [-9.59, 5.53, 22.62], [-7.74, 4.39, 25.77], [-9.59, 3.3, 27.35], [-9.7, 5.48, 28.97], [-1.91, 1.11, 7.07], [-3.83, 0.0, 8.64], [-3.83, 2.22, 10.22], [-1.92, 1.11, 13.25], [-3.83, 0.0, 14.82], [-3.83, 2.21, 16.4], [-1.92, 1.11, 19.47], [-3.83, 0.0, 21.04], [-3.83, 2.21, 22.62], [-1.85, 1.08, 25.55], [-3.83, 6.63, 27.03], [-3.74, 2.14, 28.66], [-3.83, 4.43, 7.07], [-5.74, 3.32, 8.64], [-5.75, 5.54, 10.22], [-3.83, 4.43, 13.25], [-5.75, 3.32, 14.82], [-5.75, 5.53, 16.4], [-3.83, 4.43, 19.47], [-5.75, 3.32, 21.04], [-5.75, 5.53, 22.62], [-3.93, 4.4, 25.55], [-5.76, 3.27, 27.24], [-5.78, 5.48, 28.77], [-9.58, 1.11, 7.07], [-11.5, 0.0, 8.64], [-11.5, 2.22, 10.22], [-9.59, 1.11, 13.25], [0.0, 0.0, 14.82], [0.0, 2.21, 16.4], [-9.59, 1.11, 19.47], [0.0, 0.0, 21.04], [0.0, 2.21, 22.62], [-9.54, 1.07, 25.77], [-0.01, 6.58, 27.24], [-0.0, 2.16, 28.77], [-11.5, 4.43, 7.07], [-1.91, 3.32, 8.64], [-1.91, 5.54, 10.22], [0.0, 4.43, 13.25], [-1.92, 3.32, 14.82], [-1.92, 5.53, 16.4], [0.0, 4.43, 19.47], [-1.92, 3.32, 21.04], [-1.92, 5.53, 22.62], [-11.45, 4.4, 25.66], [-1.95, 3.31, 27.04], [-2.05, 5.46, 28.65], [-8.66, 0.51, 48.86], [-10.48, 0.51, 48.92], [-6.84, 0.51, 48.93], [-11.31, 5.49, 48.13], [-6.0, 5.49, 48.13], [-2.91, 0.51, 47.15], [-1.07, 0.51, 47.29], [-4.75, 0.51, 47.29], [-8.66, 5.49, 46.29], [-10.51, 5.49, 46.28], [-6.81, 5.49, 46.28], [-0.09, 0.51, 45.43], [-5.72, 0.51, 45.43], [-2.91, 5.49, 44.55], [-1.08, 5.5, 44.53], [-4.74, 5.49, 44.53], [-8.66, 0.52, 43.62], [-10.51, 0.52, 43.62], [-6.82, 0.51, 43.62], [-0.03, 5.5, 42.72], [-5.78, 5.49, 42.72], [-2.91, 0.52, 41.81], [-1.07, 0.51, 41.82], [-4.75, 0.51, 41.82], [-8.66, 5.5, 40.88], [-10.51, 5.5, 40.88], [-6.82, 5.49, 40.88], [-0.03, 0.51, 39.98], [-5.78, 0.51, 39.98], [-2.91, 2.18, 39.07], [-1.07, 2.17, 39.08], [-4.75, 2.17, 39.07], [-8.66, 0.52, 38.14], [-10.51, 0.52, 38.14], [-6.82, 0.51, 38.14], [-0.03, 5.5, 37.24], [-5.78, 5.49, 37.24], [-2.91, 0.52, 36.33], [-1.07, 0.51, 36.33], [-4.75, 0.51, 36.33], [-8.66, 5.49, 35.4], [-10.49, 5.49, 35.43], [-6.83, 5.49, 35.43], [-11.49, 0.52, 34.5], [-5.82, 0.51, 34.5], [-2.92, 2.17, 33.63], [-1.06, 2.17, 33.67], [-4.78, 2.17, 33.66], [-8.66, 0.51, 32.83], [-10.48, 0.52, 32.68], [-6.84, 0.5, 32.68], [-0.13, 5.49, 31.81], [-5.62, 5.49, 31.79], [-2.9, 0.52, 31.17], [-1.1, 0.49, 31.16], [-4.71, 0.53, 31.18], [-8.66, 3.83, 48.86], [-10.48, 3.83, 48.92], [-6.84, 3.83, 48.93], [-11.31, 2.17, 48.13], [-6.0, 2.17, 48.13], [-2.91, 3.83, 47.15], [-1.07, 3.84, 47.29], [-4.75, 3.83, 47.29], [-8.66, 2.17, 46.29], [-10.51, 2.17, 46.28], [-6.81, 2.17, 46.28], [-0.09, 3.84, 45.43], [-5.72, 3.83, 45.43], [-2.91, 2.17, 44.55], [-1.08, 2.17, 44.53], [-4.74, 2.17, 44.53], [-8.66, 3.84, 43.62], [-10.51, 3.84, 43.62], [-6.82, 3.83, 43.62], [-0.03, 2.17, 42.72], [-5.78, 2.17, 42.72], [-2.91, 3.84, 41.81], [-1.07, 3.83, 41.82], [-4.75, 3.83, 41.82], [-8.66, 2.18, 40.88], [-10.51, 2.18, 40.88], [-6.82, 2.17, 40.88], [-0.03, 3.83, 39.98], [-5.78, 3.83, 39.98], [-2.91, 5.5, 39.07], [-1.07, 5.49, 39.08], [-4.75, 5.49, 39.07], [-8.66, 3.84, 38.14], [-10.51, 3.84, 38.14], [-6.82, 3.83, 38.14], [-0.03, 2.17, 37.24], [-5.78, 2.17, 37.24], [-2.91, 3.84, 36.33], [-1.07, 3.83, 36.33], [-4.75, 3.83, 36.33], [-8.66, 2.17, 35.4], [-10.49, 2.17, 35.43], [-6.83, 2.17, 35.43], [-11.49, 3.83, 34.5], [-5.83, 3.84, 34.5], [-2.9, 5.49, 33.63], [-1.04, 5.49, 33.66], [-4.76, 5.49, 33.67], [-8.66, 3.84, 32.83], [-10.48, 3.82, 32.68], [-6.84, 3.85, 32.68], [-0.19, 2.17, 31.8], [-5.68, 2.17, 31.8], [-2.91, 3.84, 31.17], [-1.1, 3.85, 31.17], [-4.71, 3.81, 31.16]], "relaxed_positions_A": [[-5.74, 1.11, 7.07], [-7.66, 0.0, 8.64], [-7.66, 2.22, 10.22], [-5.75, 1.11, 13.25], [-7.67, 0.0, 14.82], [-7.67, 2.21, 16.4], [-5.75, 1.11, 19.47], [-7.67, 0.0, 21.04], [-7.67, 2.21, 22.62], [-5.83, 1.09, 25.65], [-7.68, 6.62, 27.32], [-7.62, 2.18, 28.94], [-7.66, 4.43, 7.07], [-9.58, 3.32, 8.64], [-9.58, 5.54, 10.22], [-7.67, 4.43, 13.25], [-9.59, 3.32, 14.82], [-9.59, 5.53, 16.4], [-7.67, 4.43, 19.47], [-9.59, 3.32, 21.04], [-9.59, 5.53, 22.62], [-7.72, 4.39, 25.75], [-9.59, 3.3, 27.32], [-9.66, 5.5, 28.93], [-1.91, 1.11, 7.07], [-3.83, 0.0, 8.64], [-3.83, 2.22, 10.22], [-1.92, 1.11, 13.25], [-3.83, 0.0, 14.82], [-3.83, 2.21, 16.4], [-1.92, 1.11, 19.47], [-3.83, 0.0, 21.04], [-3.83, 2.21, 22.62], [-1.86, 1.1, 25.57], [-3.82, 6.64, 27.09], [-3.76, 2.15, 28.72], [-3.83, 4.43, 7.07], [-5.74, 3.32, 8.64], [-5.75, 5.54, 10.22], [-3.83, 4.43, 13.25], [-5.75, 3.32, 14.82], [-5.75, 5.53, 16.4], [-3.83, 4.43, 19.47], [-5.75, 3.32, 21.04], [-5.75, 5.53, 22.62], [-3.91, 4.42, 25.57], [-5.75, 3.28, 27.25], [-5.79, 5.5, 28.78], [-9.58, 1.11, 7.07], [-11.5, 0.0, 8.64], [-11.5, 2.22, 10.22], [-9.59, 1.11, 13.25], [0.0, 0.0, 14.82], [0.0, 2.21, 16.4], [-9.59, 1.11, 19.47], [0.0, 0.0, 21.04], [0.0, 2.21, 22.62], [-9.55, 1.08, 25.75], [-0.02, 6.6, 27.25], [0.02, 2.18, 28.79], [-11.5, 4.43, 7.07], [-1.91, 3.32, 8.64], [-1.91, 5.54, 10.22], [0.0, 4.43, 13.25], [-1.92, 3.32, 14.82], [-1.92, 5.53, 16.4], [0.0, 4.43, 19.47], [-1.92, 3.32, 21.04], [-1.92, 5.53, 22.62], [-11.44, 4.41, 25.65], [-1.95, 3.32, 27.1], [-2.01, 5.47, 28.72], [-8.65, 0.51, 48.89], [-10.47, 0.51, 48.95], [-6.84, 0.5, 48.95], [-11.31, 5.49, 48.15], [-6.0, 5.49, 48.15], [-2.9, 0.51, 47.17], [-1.07, 0.51, 47.32], [-4.74, 0.5, 47.32], [-8.66, 5.49, 46.31], [-10.51, 5.49, 46.3], [-6.8, 5.48, 46.3], [-0.09, 0.51, 45.46], [-5.72, 0.5, 45.46], [-2.9, 5.49, 44.58], [-1.07, 5.49, 44.55], [-4.74, 5.48, 44.55], [-8.66, 0.51, 43.65], [-10.5, 0.51, 43.64], [-6.81, 0.5, 43.65], [-0.03, 5.49, 42.74], [-5.78, 5.49, 42.74], [-2.91, 0.51, 41.84], [-1.06, 0.5, 41.84], [-4.75, 0.51, 41.84], [-8.66, 5.49, 40.91], [-10.5, 5.49, 40.9], [-6.81, 5.48, 40.9], [-0.03, 0.51, 40.0], [-5.78, 0.5, 40.0], [-2.91, 2.17, 39.1], [-1.06, 2.16, 39.1], [-4.75, 2.17, 39.1], [-8.66, 0.51, 38.17], [-10.5, 0.51, 38.16], [-6.81, 0.5, 38.16], [-0.03, 5.49, 37.26], [-5.78, 5.49, 37.26], [-2.91, 0.51, 36.35], [-1.06, 0.5, 36.36], [-4.75, 0.51, 36.36], [-8.66, 5.49, 35.42], [-10.49, 5.48, 35.44], [-6.82, 5.49, 35.44], [-11.48, 0.51, 34.54], [-5.83, 0.5, 34.53], [-2.91, 2.17, 33.64], [-1.06, 2.16, 33.68], [-4.76, 2.17, 33.68], [-8.66, 0.5, 32.82], [-10.48, 0.51, 32.7], [-6.84, 0.5, 32.69], [-0.16, 5.48, 31.85], [-5.63, 5.49, 31.83], [-2.9, 0.51, 31.17], [-1.09, 0.49, 31.14], [-4.7, 0.52, 31.17], [-8.65, 3.83, 48.89], [-10.47, 3.83, 48.95], [-6.84, 3.82, 48.95], [-11.31, 2.17, 48.15], [-6.0, 2.16, 48.15], [-2.9, 3.83, 47.17], [-1.07, 3.83, 47.32], [-4.74, 3.82, 47.32], [-8.66, 2.17, 46.31], [-10.51, 2.17, 46.3], [-6.8, 2.16, 46.3], [-0.09, 3.83, 45.46], [-5.72, 3.82, 45.46], [-2.9, 2.17, 44.58], [-1.07, 2.17, 44.55], [-4.74, 2.16, 44.55], [-8.66, 3.83, 43.65], [-10.5, 3.83, 43.64], [-6.81, 3.82, 43.65], [-0.03, 2.17, 42.74], [-5.78, 2.16, 42.74], [-2.91, 3.83, 41.84], [-1.06, 3.82, 41.84], [-4.75, 3.83, 41.84], [-8.66, 2.17, 40.91], [-10.5, 2.17, 40.9], [-6.81, 2.16, 40.9], [-0.03, 3.83, 40.0], [-5.78, 3.83, 40.0], [-2.91, 5.49, 39.1], [-1.06, 5.48, 39.1], [-4.75, 5.49, 39.1], [-8.66, 3.83, 38.17], [-10.5, 3.83, 38.16], [-6.81, 3.82, 38.16], [-0.03, 2.17, 37.26], [-5.78, 2.16, 37.26], [-2.91, 3.83, 36.35], [-1.06, 3.82, 36.36], [-4.75, 3.83, 36.36], [-8.66, 2.17, 35.42], [-10.49, 2.17, 35.44], [-6.82, 2.17, 35.44], [-11.48, 3.82, 34.53], [-5.83, 3.83, 34.53], [-2.9, 5.49, 33.64], [-1.05, 5.49, 33.68], [-4.75, 5.49, 33.68], [-8.66, 3.83, 32.82], [-10.48, 3.82, 32.69], [-6.83, 3.84, 32.7], [-0.19, 2.16, 31.83], [-5.66, 2.17, 31.85], [-2.92, 3.83, 31.17], [-1.11, 3.84, 31.17], [-4.72, 3.81, 31.14]], "largest_force_eV_per_A": 0.033}, "run_times": ["structure search with the learned potential PET-MAD and D3 (184 atoms): 342 s on 16 vCPUs (AMD EPYC).", "r²SCAN+rVV10 potentials and edges of a bulk crystal in our DFT code, 2 runs (3 to 8 atoms): 4 to 5 s each on 16 vCPUs (AMD EPYC, Intel Xeon).", "HSE06 band edges of a bulk crystal in our DFT code, 2 runs (3 to 8 atoms): 6 s each on 16 vCPUs (AMD EPYC).", "r²SCAN+rVV10 relaxation of a slab in our DFT code, 3 runs (72 to 184 atoms): 90 to 1,132 s each on 16 vCPUs (AMD EPYC).", "r²SCAN+rVV10 single point of a slab in our DFT code, 3 runs (72 to 184 atoms): 68 to 392 s each on 16 vCPUs (AMD EPYC, Intel Xeon)."]}